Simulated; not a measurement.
{"formula": "SrRh2Ga", "space_group": "R-3m", "property": "Bader charges", "method": {"name": "r²SCAN, with Bader's analysis of the density", "program": "our DFT code", "known_error": "In our tests on over 100 crystals, our DFT code's and VASP's mean charges of an element differed by 0.01 e in the median, and by about 0.3 e at most, in perchlorates, where our DFT code's match a calculation with all the electrons."}, "notes": ["Sites are numbered by element in the order of the structure's list, and are given only where an element's atoms differ by 0.05 e or more.", "A Bader charge is not an oxidation state: in a salt it's usually smaller, and in an alloy it also counts how the atoms share the space.", "Our own script averages the atoms' charges, and gives any maximum of the density on a bond between two like atoms of a non-metal or metalloid to those atoms.", "Electrons between the atoms, as in an electride, count as an atom's unless the density has a maximum there."], "structure": {"cell": {"a": 5.66, "c": 23.833}, "sites": [["Sr", "3a", 0, 0, 0], ["Sr", "6c", 0, 0, 0.1391], ["Rh", "18h", 0.1662, 0.8338, 0.4132], ["Ga", "3b", 0, 0, 0.5], ["Ga", "6c", 0, 0, 0.3333]], "relaxed_in": "r²SCAN", "starting_structure": "a guess, made by putting other elements into another crystal's structure, and relaxing or resizing it with learned potentials"}, "values": {"mean_charges_e": {"Sr": 1.3, "Rh": -0.8, "Ga": 0.29}, "charges_of_unlike_sites_e": {"Sr1": 1.36, "Sr2": 1.27, "Ga1": 0.06, "Ga2": 0.41}, "mean_basin_volumes_Å3": {"Sr": 17.3, "Rh": 20.9, "Ga": 14.3}}, "ground_state": {"method": "r²SCAN", "program": "our DFT code", "energy_above_hull_meV_per_atom": 4, "magnetic_order": "none"}, "run_times": {"this_property": ["Our DFT code, r²SCAN single point with Bader charges (12 atoms, 500 k-points): 42 s on 4 vCPUs (AMD EPYC)."]}}